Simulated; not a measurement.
{"title": "Diffusion of C through Hf, as an interstitial", "series": ["C in elemental metals, between the sites", "Light impurities in Hf, between the sites"], "method": "Plane-wave PAW DFT in VASP 6.6.1, in a neutral periodic cell of the ideal crystal, of fixed size, with no spin–orbit coupling. The supercells have no spin, though PBEsol tested the guest's main structures for a moment. The learned potentials PET-MAD-S 1.6 and PET-OMat-S 1.0 proposed structures and shaped the optimiser's steps, and give none of the values. r²SCAN relaxed them with quicker settings: a coarse 2×2×2 k-mesh, a smearing of 0.2 eV, a cutoff of 400 eV, and softer PAW datasets, some with fewer semicore shells. Those also gave the guest's force constants, by central differences with the host held still. Its final energies are single points at 500 eV, with the recommended or harder datasets, on a 5×5×4 mesh in the coarse mesh's density (Harris's energy), extrapolated from a smearing of 0.1 eV to none. For those each structure was given any symmetry that it had within 0.1 Å, and stretched to those datasets' lattice, which was relaxed at 800 eV. r²SCAN+rVV10, PBEsol and RPBE gave single points at those structures on the coarse mesh, stretched to each one's own lattice (for r²SCAN+rVV10 only to first order, by the pressure), and take r²SCAN's correction for the mesh and its force constants. Each relaxed its own gases and elements.", "search": "Between them the potentials found 5 forms and tried 48 paths. r²SCAN's runs on those that could matter numbered 11 for single points, 1 for relaxations and 2 for searches for saddles. Each new saddle that converged was followed down to its ends. Twenty random cases were searched again, harder and from another seed but with the same potentials. They gave no path that was over 0.02 eV (1%) lower. The guest may push out a host atom that stays near, but the crystal has no other defect. In a real film, grain boundaries are often much faster than the lattice.", "definitions": "A migration barrier is the highest saddle of the lowest path found on which the guest can travel without end in those directions, over its lowest form. Directions are on the conventional cell's three axes. The diffusivity is a lone interstitial's, from harmonic transition-state theory for each hop found, summed over the crystal's network of them. It counts only the guest's own vibrations, and leaves out the host's, tunnelling, recrossing, expansion, melting and changes of phase. The theory fails where a barrier is under a few kT, and an error of 0.1 eV is 0.75 decades at 400 °C. The activation energy and D₀ are those of the tangent to ln D against 1/kT. The permeability is the interstitials' steady flux times a film's thickness, with 1 bar of each named gas on one side and no guest on the other. It assumes a dilute solution, surfaces in equilibrium with the gases, and that no compound of the guest forms, so under a reactive gas it's only a coefficient, to be scaled down to the guest's real activity. A relaxation volume is the defect's swelling of the crystal at a fixed shape: the rise in the cell's pressure times its volume, over the bulk modulus for an even scaling of the perfect crystal. A free crystal's can differ much where the crystal is anisotropic or its atoms shift under pressure, and a small one even in sign. The strain energy is roughly what the even swelling would release, and hasn't been taken off.", "known_errors": "The main method was set against measurements of B, C, N or O in metals, few of which are the metals of chips: 17 activation energies were off by 11% on average (0.16 eV, at worst 0.59, and 8 too high), and their changes between hosts by 43%, with the right sign in 26 of the 27 large ones; 14 diffusivities were off by 1.3 decades on average (at worst 2.8, and 2 too high). That missed our marks for the diffusivities. Any other quantity here is unchecked. In tests, a still finer mesh moved barriers by up to 0.04 eV (3%) in eight cases, harder datasets at 600 eV by up to 0.01 eV (1%) in six, and a self-consistent density by as much in five. The fine mesh's own correction can be 0.2 eV (about 10%), so the path that the coarse one chose may not be quite the lowest. The cell's size wasn't tested. Relaxation volumes come from the coarse mesh, and were up to 12% off for five interstitials, and probably about 20% for copper's vacancy, though one doubtful test gave 50%. A hop that seemed to lie well under the highest had only one single point, which can miss its top.", "host": {"name": "Hf", "structure": "hexagonal close-packed", "space_group": "P6_3/mmc (194)", "r²SCAN lattice constants, Å": [3.193, 3.193, 5.037], "r²SCAN bulk modulus, under a uniform stretch with no relaxation, GPa": 114, "supercell": "96 sites, about 13 Å or more from their images"}, "values": {"migration barrier in all three dimensions, eV": {"static": {"r²SCAN": 2.9, "r²SCAN+rVV10": 2.91, "PBEsol": 2.75, "RPBE": 2.73}, "with zero-point energies": {"r²SCAN": 2.87, "r²SCAN+rVV10": 2.88, "PBEsol": 2.72, "RPBE": 2.7}}, "agreement": "r²SCAN, r²SCAN+rVV10, PBEsol and RPBE put the lowest static barrier from 2.67 to 2.91 eV, a spread of 8% of r²SCAN's value.", "diffusivity in the fastest direction": {"direction, in r²SCAN at 400 °C": "All lie within 0.2 decades.", "log₁₀ D, with D in m²/s": {"100 °C": {"r²SCAN": -44.7, "r²SCAN+rVV10": -44.9, "PBEsol": -41.8, "RPBE": -42.5}, "400 °C": {"r²SCAN": -27.3, "r²SCAN+rVV10": -27.3, "PBEsol": -25.7, "RPBE": -26.0}, "800 °C": {"r²SCAN": -19.2, "r²SCAN+rVV10": -19.2, "PBEsol": -18.2, "RPBE": -18.4}}, "activation energy at 400 °C, eV": {"r²SCAN": 2.91, "r²SCAN+rVV10": 2.92, "PBEsol": 2.68, "RPBE": 2.74}, "log₁₀ D₀ at 400 °C, with D₀ in m²/s": {"r²SCAN": -5.5, "r²SCAN+rVV10": -5.5, "PBEsol": -5.6, "RPBE": -5.5}}, "diffusivity in the slowest direction": {"direction, in r²SCAN at 400 °C": "All lie within 0.2 decades.", "log₁₀ D, with D in m²/s": {"100 °C": {"r²SCAN": -44.9, "r²SCAN+rVV10": -45.0, "PBEsol": -42.9, "RPBE": -42.6}, "400 °C": {"r²SCAN": -27.5, "r²SCAN+rVV10": -27.5, "PBEsol": -26.4, "RPBE": -26.2}, "800 °C": {"r²SCAN": -19.4, "r²SCAN+rVV10": -19.4, "PBEsol": -18.7, "RPBE": -18.6}}, "activation energy at 400 °C, eV": {"r²SCAN": 2.89, "r²SCAN+rVV10": 2.91, "PBEsol": 2.75, "RPBE": 2.73}, "log₁₀ D₀ at 400 °C, with D₀ in m²/s": {"r²SCAN": -5.8, "r²SCAN+rVV10": -5.8, "PBEsol": -5.8, "RPBE": -5.8}}, "log₁₀ of the permeability in the fastest direction, in atoms m⁻¹ s⁻¹": {"under CH₄ and H₂": {"100 °C": {"r²SCAN": 5.5, "r²SCAN+rVV10": 6.9, "PBEsol": 4.1, "RPBE": 2.4}, "400 °C": {"r²SCAN": 15.7, "r²SCAN+rVV10": 16.4, "PBEsol": 14.8, "RPBE": 14.0}, "800 °C": {"r²SCAN": 20.6, "r²SCAN+rVV10": 21.1, "PBEsol": 20.1, "RPBE": 19.6}}}}, "the lowest form, in r²SCAN": {"form": "The guest lies 2.23 Å from the nearest site, which is one of Hf.", "guest's nearest atoms' distances, Å": {"Hf": [2.24, 2.24, 2.24, 2.24, 2.24, 2.24]}, "guest's Bader charge, e": -2.22, "guest's Bader volume, Å³": 13.0, "quanta of the guest's vibrations, meV": [72, 72, 72], "relaxation volume, Å³": 7.2, "strain energy of the fixed cell, eV": 0.01, "atoms around the guest (x y z from it, Å)": "Hf 0.00 1.83 -1.29; Hf -1.58 -0.91 -1.29; Hf 1.58 -0.91 -1.29; Hf -1.58 0.91 1.29; Hf 1.58 0.91 1.29; Hf 0.00 -1.83 1.29; Hf -3.22 1.86 -1.29; Hf 3.22 1.86 -1.29"}, "the highest saddle for travel in all three dimensions, in r²SCAN": {"on a hop in which": "the guest moves 1.88 Å", "form": "The guest lies 1.68 Å from the nearest site, which is one of Hf.", "guest's nearest atoms' distances, Å": {"Hf": [2.08, 2.08, 2.21, 2.53, 2.56]}, "guest's Bader charge, e": -1.98, "guest's Bader volume, Å³": 14.3, "quanta of the guest's vibrations across the path, meV": [54, 93], "relaxation volume, Å³": 8.4, "strain energy of the fixed cell, eV": 0.01, "atoms around the guest (x y z from it, Å)": "Hf -0.91 1.80 0.51; Hf 1.10 -1.68 0.51; Hf -0.75 -0.43 -2.04; Hf 2.14 1.23 0.56; Hf -2.18 -1.26 0.46; Hf -0.60 -0.35 2.94; Hf 0.82 2.40 -2.01; Hf 2.49 -0.49 -2.01"}, "path": {"about": "These hops can be repeated without end, with any steps between forms that differ by under 0.35 Å, which are taken to have no barrier and aren't listed. Energies here are r²SCAN's with the quicker settings, which can be 0.1 eV or more off, over form A, which is the lowest. A form with no energy wasn't fully relaxed in DFT, and its shape may be a learned potential's.", "forms": {"A": {"energy, eV": 0.0, "form": "The guest lies 2.23 Å from the nearest site, which is one of Hf.", "guest's nearest atoms' distances, Å": {"Hf": [2.24, 2.24, 2.24, 2.24, 2.24, 2.24]}}, "B": {"energy, eV": null, "form": "The guest lies 1.66 Å from the nearest site, which is one of Hf.", "guest's nearest atoms' distances, Å": {"Hf": [2.1, 2.1, 2.21, 2.31, 2.31, 2.68]}}}, "hops": [{"from": "A", "to": "B", "in which": "the guest moves 1.88 Å", "top, eV": 2.86}, {"from": "B", "to": "A", "in which": "the guest moves 1.88 Å", "top, eV": 2.86}]}, "run_times": ["a perfect crystal, relaxed in r²SCAN in VASP, 4 runs (2 atoms): 68 to 262 s each on 32 vCPUs (AMD EPYC).", "a perfect crystal, relaxed in PBEsol in VASP, 3 runs (2 atoms): 49 to 167 s each on 32 vCPUs (AMD EPYC).", "a perfect crystal, relaxed in RPBE in VASP, 3 runs (2 atoms): 35 to 115 s each on 32 vCPUs (AMD EPYC, Intel Xeon).", "a perfect crystal, relaxed in r²SCAN+rVV10 in VASP, 3 runs (2 atoms): 68 to 178 s each on 32 vCPUs (AMD EPYC).", "a reference gas, relaxed in r²SCAN in VASP, with its vibrations, 2 runs (2 to 5 atoms): 197 to 443 s each on 16 vCPUs (AMD EPYC).", "a reference gas, relaxed in PBEsol in VASP, with its vibrations, 2 runs (2 to 5 atoms): 195 to 223 s each on 16 vCPUs (AMD EPYC).", "a reference gas, relaxed in RPBE in VASP, with its vibrations, 2 runs (2 to 5 atoms): 90 to 269 s each on 16 vCPUs (AMD EPYC, Intel Xeon).", "a reference gas, relaxed in r²SCAN+rVV10 in VASP, with its vibrations, 2 runs (2 to 5 atoms): 550 to 2,214 s each on 16 vCPUs (AMD EPYC).", "single points in r²SCAN and r²SCAN+rVV10 in VASP, with Bader charges by critic2, and r²SCAN's levels on the fine mesh, 4 runs (96 to 97 atoms): 5,172 to 9,249 s each on 32 vCPUs (AMD EPYC, Intel Xeon).", "a PBEsol single point in VASP, on the coarse mesh, 4 runs (96 to 97 atoms): 1,349 to 2,407 s each on 16 vCPUs (AMD EPYC).", "a RPBE single point in VASP, on the coarse mesh, 4 runs (96 to 97 atoms): 1,278 to 3,058 s each on 16 vCPUs (AMD EPYC).", "a search for forms and paths with the learned potential PET-MAD-S 1.6, which only proposes structures (97 atoms): 323 s on 8 vCPUs (AMD EPYC).", "a search for forms and paths with the learned potential PET-OMat-S 1.0, which only proposes structures (97 atoms): 447 s on 8 vCPUs (AMD EPYC).", "the choice of the next runs, with any further paths from the learned potential PET-MAD-S 1.6, 6 runs: 2 to 311 s each on 4 vCPUs (AMD EPYC, Intel Xeon).", "a r²SCAN single point in VASP, to screen a proposed structure, 11 runs (97 atoms): 870 to 3,860 s each on 16 vCPUs (AMD EPYC, Intel Xeon).", "a r²SCAN relaxation in VASP, with the guest's force constants (97 atoms): 4,108 s on 32 vCPUs (AMD EPYC).", "a r²SCAN search for a saddle in VASP, with the guest's force constants and a descent to its ends, 2 runs (97 atoms): 7,880 to 7,986 s each on 32 vCPUs (AMD EPYC).", "PBEsol single points in VASP, with and without spin, 2 runs (97 atoms): 2,152 to 3,506 s each on 16 vCPUs (AMD EPYC)."]}